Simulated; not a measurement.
{"material": "amorphous Si₈₅Al₁₅ oxynitride with 30% N", "family": "silicate, aluminate and oxynitride glasses", "design": {"Al": 15, "Mg": 0, "Sr": 0, "La": 0, "Y": 0, "Sc": 0, "Ta": 0, "Ti": 0, "nitrogen": 30}, "nominal_atomic_percent": {"Si": 31.79, "Al": 5.61, "O": 43.82, "N": 18.78}, "method": "One small cell of this glass, which a learned potential quenched from the melt. r²SCAN in the DFT code relaxed the atoms without spin, in a cell whose volume the potential had set, and HSE06 was run on the result. A gap lies between a cell's highest filled and lowest empty levels at Γ, so tail and defect states count. The formation energy is from the elements' crystals and O₂ and N₂ molecules, with no correction. The quench is many orders of magnitude faster than any real melt's, and the glass has no hydrogen or pores, so a deposited film may be denser or lighter. This composition may crystallise, unmix or lose nitrogen when it is really melted.", "check_against_measurements": "None of these values has been checked against measurements.", "atoms_in_the_cell": {"Al": 4, "N": 16, "O": 36, "Si": 27}, "shows_crystalline_order": false, "formation_energy_ev_per_atom": -2.215, "r2scan_gap_ev": 3.39, "hse06_gap_ev": 4.352, "relaxation": {"converged": true, "steps": 11, "energy_change_ev": -0.155, "largest_force_left_ev_per_angstrom": 0.057}, "structure_from_the_learned_potential": {"cubic_cell_side_angstrom": 10.241, "positions_angstrom": {"Al": [[3.954, 4.715, 4.687], [3.422, 0.782, 8.665], [5.819, 6.828, 0.596], [8.641, 7.906, 3.726]], "N": [[7.062, 6.233, 9.574], [8.939, 1.856, 7.862], [6.917, 8.734, 8.451], [4.94, 6.211, 4.379], [4.955, 1.182, 5.31], [2.243, 4.808, 1.825], [1.476, 1.147, 8.795], [6.806, 3.395, 9.369], [0.491, 0.393, 3.885], [3.967, 6.158, 0.626], [9.026, 4.287, 6.032], [3.258, 0.592, 0.272], [4.362, 3.078, 0.694], [5.926, 5.286, 1.822], [6.765, 2.514, 6.85], [7.466, 4.72, 3.701]], "O": [[1.105, 7.177, 0.988], [7.275, 2.626, 1.924], [4.184, 8.915, 4.177], [4.173, 3.87, 3.195], [0.772, 5.969, 6.769], [1.712, 2.891, 3.783], [7.013, 7.439, 3.272], [2.082, 5.382, 4.531], [3.172, 7.082, 6.04], [2.51, 0.113, 5.442], [4.279, 9.719, 7.955], [0.658, 9.619, 0.434], [8.844, 1.825, 5.068], [6.349, 0.864, 9.12], [7.876, 0.489, 3.132], [9.368, 8.252, 2.189], [4.431, 2.226, 8.15], [4.316, 3.757, 6.043], [1.101, 8.092, 5.047], [0.304, 10.154, 6.668], [9.204, 4.735, 8.665], [7.789, 0.177, 0.653], [4.53, 7.26, 8.503], [4.503, 4.668, 8.661], [8.622, 6.845, 7.38], [2.146, 5.83, 9.249], [8.853, 9.233, 4.863], [8.451, 4.598, 0.951], [9.294, 6.548, 4.614], [10.08, 4.485, 3.341], [5.515, 0.811, 1.883], [1.101, 1.66, 1.494], [3.194, 0.963, 2.971], [5.568, 8.116, 6.255], [9.197, 7.96, 9.729], [5.89, 8.598, 0.56]], "Si": [[9.019, 0.447, 4.229], [1.658, 6.668, 5.615], [4.114, 1.453, 1.416], [5.05, 3.32, 9.343], [10.128, 8.249, 0.805], [6.722, 9.665, 9.887], [0.136, 0.98, 7.84], [1.528, 1.46, 3.06], [1.558, 0.685, 0.234], [5.31, 8.514, 7.785], [7.876, 4.752, 9.658], [1.039, 9.709, 5.25], [7.333, 4.212, 2.069], [7.266, 2.032, 8.433], [7.114, 1.043, 1.872], [2.164, 6.04, 0.668], [3.778, 6.007, 9.119], [1.438, 4.412, 3.263], [6.312, 6.014, 3.439], [8.374, 2.709, 6.314], [4.137, 4.541, 1.707], [3.88, 0.253, 4.561], [7.972, 7.418, 8.762], [8.967, 4.996, 4.438], [5.113, 2.4, 6.378], [4.487, 7.627, 5.161], [9.501, 5.478, 7.215]]}}, "structure_relaxed_by_dft": {"cubic_cell_side_angstrom": 10.241, "positions_angstrom": {"Al": [[3.993, 4.736, 4.703], [3.44, 0.754, 8.657], [5.861, 6.808, 0.655], [8.645, 7.909, 3.724]], "N": [[7.108, 6.219, 9.629], [8.938, 1.854, 7.835], [6.943, 8.721, 8.469], [4.967, 6.231, 4.371], [4.792, 1.196, 5.351], [2.259, 4.855, 1.823], [1.47, 1.104, 8.762], [6.812, 3.369, 9.373], [0.432, 0.447, 3.74], [4.008, 6.178, 0.645], [9.021, 4.277, 6.047], [3.258, 0.576, 0.25], [4.354, 3.066, 0.721], [5.939, 5.238, 1.85], [6.756, 2.463, 6.83], [7.484, 4.71, 3.696]], "O": [[1.151, 7.238, 0.955], [7.29, 2.559, 1.99], [4.198, 8.923, 4.169], [4.155, 3.883, 3.216], [0.781, 5.96, 6.767], [1.645, 2.93, 3.766], [7.036, 7.432, 3.206], [2.129, 5.383, 4.547], [3.181, 7.115, 6.036], [2.361, 0.03, 5.295], [4.307, 9.709, 7.945], [0.612, 9.699, 0.485], [8.802, 1.851, 5.017], [6.385, 0.833, 9.147], [7.712, 0.351, 3.237], [9.417, 8.25, 2.219], [4.448, 2.22, 8.178], [4.383, 3.82, 6.077], [1.082, 8.026, 4.977], [0.286, 10.227, 6.589], [9.218, 4.712, 8.673], [7.775, 0.128, 0.724], [4.547, 7.241, 8.452], [4.559, 4.669, 8.704], [8.646, 6.835, 7.419], [2.206, 5.86, 9.26], [9.07, 9.265, 4.851], [8.46, 4.529, 0.96], [9.153, 6.569, 4.714], [10.103, 4.629, 3.356], [5.471, 0.773, 1.888], [1.159, 1.768, 1.431], [3.164, 1.004, 2.935], [5.598, 8.13, 6.23], [9.203, 7.983, 9.763], [5.879, 8.581, 0.583]], "Si": [[9.0, 0.497, 4.158], [1.681, 6.666, 5.618], [4.085, 1.437, 1.422], [5.049, 3.302, 9.379], [10.147, 8.282, 0.822], [6.727, 9.629, 9.922], [0.138, 0.982, 7.798], [1.513, 1.524, 3.002], [1.561, 0.72, 0.214], [5.345, 8.504, 7.774], [7.892, 4.72, 9.673], [0.847, 9.646, 5.115], [7.343, 4.159, 2.084], [7.259, 2.003, 8.421], [7.068, 0.98, 1.925], [2.211, 6.096, 0.679], [3.833, 6.012, 9.143], [1.451, 4.462, 3.256], [6.333, 6.01, 3.43], [8.36, 2.693, 6.312], [4.146, 4.552, 1.719], [3.789, 0.221, 4.57], [7.993, 7.407, 8.797], [8.959, 5.014, 4.462], [5.083, 2.407, 6.385], [4.503, 7.644, 5.148], [9.503, 5.466, 7.227]]}}, "run_times": ["a learned potential's quench at 7 K/ps in LAMMPS, 4 melts to a run, 4 runs (396 to 401 atoms): 4,675 to 6,516 s each on 4 vCPUs (AMD EPYC).", "a learned potential's quench of 6 small cells in LAMMPS (80 atoms): 333 s on 4 vCPUs (AMD EPYC).", "r²SCAN relaxation, 6 runs (78 to 83 atoms): 15 to 70 s each on 16 vCPUs (AMD EPYC, Intel Xeon).", "r²SCAN single point, 6 runs (78 to 83 atoms): 7 to 10 s each on 16 vCPUs (AMD EPYC).", "HSE06 single point, 6 runs (78 to 83 atoms): 11 to 20 s each on 16 vCPUs (AMD EPYC)."]}